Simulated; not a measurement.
{"formula": "La2Rh3In", "space_group": "R-3m", "property": "Bader charges", "method": {"name": "r²SCAN, with Bader's analysis of the density", "program": "our DFT code", "known_error": "In our tests on over 100 crystals, our DFT code's and VASP's mean charges of an element differed by 0.01 e in the median, and by about 0.3 e at most, in perchlorates, where our DFT code's match a calculation with all the electrons."}, "notes": ["A Bader charge is not an oxidation state: in a salt it's usually smaller, and in an alloy it also counts how the atoms share the space.", "Our own script averages the atoms' charges, and gives any maximum of the density on a bond between two like atoms of a non-metal or metalloid to those atoms.", "Electrons between the atoms, as in an electride, count as an atom's unless the density has a maximum there."], "values": {"mean_charges_e": {"La": 1.32, "Rh": -0.94, "In": 0.17}, "mean_basin_volumes_Å3": {"La": 21.1, "Rh": 21.1, "In": 17.7}}, "structure": {"cell": {"a": 5.875, "c": 12.347}, "sites": [["La", "6c", 0, 0, 0.3646], ["Rh", "9d", 0.5, 0, 0.5], ["In", "3a", 0, 0, 0]], "relaxed_in": "r²SCAN", "starting_structure": "a guess, made by putting other elements into a known structure and scaling its cell"}, "ground_state": {"method": "r²SCAN", "program": "our DFT code", "energy_above_hull_meV_per_atom": 36, "magnetic_order": "none"}, "run_times": {"this_property": ["Our DFT code, r²SCAN single point with Bader charges (6 atoms, 784 k-points): 20 s on 4 vCPUs (AMD EPYC)."]}}